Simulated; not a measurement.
{"property": "energy of slip along a plane", "host": "AlAs", "host_structure": "zinc-blende", "slip": "slip by 1/6[1 1 -2] on (1 1 1), in the glide set", "condition": "2×10²⁰ free holes per cm³", "series": ["The slip by 1/6[1 1 -2] on (1 1 1), in the glide set in zinc-blende AlAs, by free carriers"], "definition": "It's the generalised stacking-fault energy: the excess over the perfect crystal, for each unit of area, as the crystal above a plane slips on that below. Its highest value is the unstable fault energy, and isn't a dislocation's Peierls barrier. On the straight path the atoms and the cell relax only along the normal. No atom relaxes along the vector, and the plane keeps its smallest cell, so a lower route may exist. The carriers have a uniform background of opposite charge in place of dopants, in the neutral crystal's lattice. The smearing weakens their binding, and a deep level can draw only on the carriers of this short cell.", "method": "r²SCAN, with plane waves and PAW, in a leaning periodic cell of 14 atoms with no vacuum, and one slip plane in its 23 Å. The learned potential PET-MAD mapped 99 shifts, up to 0.8 Å to either side of the straight path, in the unstrained neutral crystal. It found no route over 4% lower, and r²SCAN's top fell by under 2% when it was shaken and freed sideways. The plane waves faded out smoothly about a cutoff of 390 eV, with Gaussian smearing of 0.1 eV, and energies are taken to zero width. It was relaxed on 9×9×1 (generalised) k-points, and its energy is on 20×20×2 (generalised). The DFT code's search for lower electronic states ran on each final structure, and included magnetic ones. HSE06, PBEsol and LDA repeated the highest points and the end as single points on r²SCAN's structures, at 300, 300 and 300 eV. The structures were scaled by 0.999 for PBEsol and 0.991 for LDA, which brings the pure host to that functional's own volume. HSE06 took the coarser mesh, and its energies add r²SCAN's change from that to the finer one. There is no spin–orbit coupling, and no vibration or temperature. Neighbours are listed out to 3.00 Å, or to 1.22 times the nearest one's distance if that is more.", "known_errors": "The energy of slip hasn't been checked against measurements. Cells half as long again moved six curves' tops by 0.3% on average. A search on a wider grid, with about four times the points, found no lower unbroken path for any of 20 curves drawn at random. The effect of strain or of carriers hasn't been checked against measurements.", "geometry_r2SCAN": {"vector_in_the_printed_cells_ang": [2.008, 1.159, 0.0], "its_length_ang": 2.318, "gap_between_the_atomic_planes_ang": 0.82}, "straight_path": {"highest_energy_mJ_per_m2": {"r2SCAN": 1241, "HSE06": 1248, "PBEsol": 1199, "LDA": 1238}, "agreement": "The methods agree on the sign. They span 49, or 4% of their mean size.", "its_share_of_the_vector": 0.5, "steepest_slope_r2SCAN_GPa": 17.04, "curve_r2SCAN": {"share_of_the_vector": [0.1, 0.2, 0.3, 0.4, 0.5, 0.6, 0.7, 0.8, 0.9, 1.0], "energy_mJ_per_m2": [197, 575, 930, 1162, 1241, 1166, 939, 590, 218, 25.3], "restoring_stress_GPa": [14.39, 16.92, 13.06, 6.78, 0.08, -6.6, -12.82, -16.68, -14.13, 0.0], "expansion_along_the_normal_ang": [0.04, 0.12, 0.18, 0.23, 0.24, 0.23, 0.19, 0.12, 0.06, 0.03], "shortest_distance_across_the_plane_ang": ["As–Al 2.38", "As–Al 2.34", "As–Al 2.32", "As–Al 2.31", "As–Al 2.31", "As–Al 2.31", "As–Al 2.32", "As–Al 2.34", "As–Al 2.38", "As–Al 2.46"]}, "at_the_highest_point_r2SCAN": {"on_the_coarser_mesh_mJ_per_m2": 1243, "nearest_inequivalent_atoms": [{"element": "As", "height_ang": -3.82, "neighbours_ang": "4 Al at 2.457", "bader_charge_e": -2.1}, {"element": "Al", "height_ang": -3.01, "neighbours_ang": "1 As at 2.434, 3 As at 2.457", "bader_charge_e": 2.12}, {"element": "As", "height_ang": -0.57, "neighbours_ang": "2 Al at 2.311, 1 Al at 2.434", "bader_charge_e": -2.03}, {"element": "Al", "height_ang": 0.57, "neighbours_ang": "2 As at 2.311, 1 As at 2.426", "bader_charge_e": 2.06}, {"element": "As", "height_ang": 3.0, "neighbours_ang": "1 Al at 2.426, 3 Al at 2.459", "bader_charge_e": -2.12}, {"element": "Al", "height_ang": 3.82, "neighbours_ang": "1 As at 2.447, 3 As at 2.459", "bader_charge_e": 2.11}], "cell_ang": [[4.016, 0.0, 0.0], [2.008, 3.478, 0.0], [-1.004, 1.739, 23.186]], "atoms_ang": ["Al 2.008 1.159 0.328", "As 2.008 1.159 2.783", "Al 4.016 2.318 3.601", "As 4.016 2.318 6.059", "Al 2.008 3.478 6.872", "As 2.008 3.478 9.306", "Al 3.012 1.739 10.451", "As 3.012 1.739 12.878", "Al 1.004 2.898 13.698", "As 1.004 2.898 16.145", "Al 3.012 4.057 16.971", "As 3.012 4.057 19.420", "Al 3.012 1.739 20.243", "As 3.012 1.739 22.694"]}}, "energy_at_the_straight_path's_end_mJ_per_m2": {"r2SCAN": 25.3, "HSE06": 21.3, "PBEsol": 16.7, "LDA": 18.0}, "perfect_crystal_r2SCAN": {"space_group": "F-43m (216)", "unstrained_cell_to_which_the_indices_refer": {"a_ang": 5.679, "b_ang": 5.679, "c_ang": 5.679, "alpha": 90.0, "beta": 90.0, "gamma": 90.0}, "bulk_modulus_at_fixed_shape_and_sites_GPa": 76, "unstrained_gap_eV": 1.81, "atoms": [{"element": "Al", "neighbours_ang": "4 As at 2.459", "bader_charge_e": 2.11}, {"element": "As", "neighbours_ang": "4 Al at 2.459", "bader_charge_e": -2.1}]}, "run_times": ["r²SCAN relaxation of the perfect crystal, in the DFT code (2 atoms): 7 s on 8 vCPUs (AMD EPYC).", "a search of paths of slip on the learned potential PET-MAD (8 atoms): 23 s on 16 vCPUs (AMD EPYC).", "r²SCAN single points of the perfect crystal, in the DFT code (14 atoms): 133 s on 8 vCPUs (Intel Xeon).", "r²SCAN relaxations and single points along a slip, in the DFT code, 2 runs (14 atoms): 195 to 1,377 s each on 16 vCPUs (AMD EPYC 9755).", "HSE06 single points on r²SCAN's structures, in the DFT code (14 atoms): 281 s on 16 vCPUs (Intel Xeon).", "PBEsol search for the perfect crystal's volume, in the DFT code (2 atoms): 4 s on 8 vCPUs (AMD EPYC).", "PBEsol single points on r²SCAN's structures, in the DFT code (14 atoms): 77 s on 16 vCPUs (Intel Xeon).", "LDA search for the perfect crystal's volume, in the DFT code (2 atoms): 10 s on 8 vCPUs (Intel Xeon).", "LDA single points on r²SCAN's structures, in the DFT code (14 atoms): 118 s on 16 vCPUs (Intel Xeon Platinum 8488C)."]}